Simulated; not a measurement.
{"series": "The slip by [1 1 0] on (0 0 1) in rutile-type crystals", "what_changes": "the crystal", "about": "These values are gathered from the members' own records, and the series may have further members that aren't given here. A pair of members is compared in the methods that have both. The methods disagree on it if two put it in opposite orders, each by more than any stated margin, and it's otherwise too close to tell if one is within that margin. Signs are counted likewise. A percentage is null where the mean size is within the margin. Agreement between methods doesn't show that they're right.", "quantities": [{"quantity": "the highest energy on the straight path, in mJ/m²", "methods_and_checks": ["r²SCAN relaxed a member in our DFT code, with plane waves and PAW, and any other functional is a single point on that structure, scaled to its own volume but for HSE06 and TASK. The energy of slip hasn't been checked against measurements."], "members": [{"member": "TiO2", "note": "A relaxation ended before it had converged. Bonds far from the fault changed by up to 0.09 Å (5%), so the crystal is soft or unstable, and the energy depends on the cell's height. On the straight path the crystal came apart at 0.38, 0.44 and 0.50 of the vector, so the energy there is that of two constrained faces, and no barrier to slip.", "r2SCAN": 3458.0, "HSE06": 3260.0, "PBEsol": 3213.0, "LDA": 3860.0}, {"member": "GeO2", "note": "A relaxation ended before it had converged. On the straight path the crystal came apart at 0.38, 0.44, 0.46 and 0.50 of the vector, so the energy there is that of two constrained faces, and no barrier to slip.", "r2SCAN": 5476.0, "HSE06": 5376.0, "PBEsol": 5116.0, "LDA": 5718.0, "r2SCAN in VASP": 5498.0}, {"member": "SnO2", "note": "A relaxation ended before it had converged. On the straight path the crystal came apart at 0.40, 0.44 and 0.50 of the vector, so the energy there is that of two constrained faces, and no barrier to slip.", "r2SCAN": 4772.0, "HSE06": 4744.0, "PBEsol": 4406.0, "LDA": 4815.0}], "agreement": {"margin": 5.0, "all methods": {"on_each_member's_sign": {"agree": 3, "disagree": 0}, "on_each_pair's_order": {"agree": 3, "disagree": 0}}, "HSE06 against r2SCAN": {"on_each_member's_sign": {"agree": 3, "disagree": 0}, "on_each_pair's_order": {"agree": 3, "disagree": 0}, "mean_difference": -109.0, "mean_absolute_difference_as_percent_of_the_mean_size": 2.4, "mean_absolute_difference_in_changes_between_members_as_percent_of_their_mean_size": 8.4}, "PBEsol against r2SCAN": {"on_each_member's_sign": {"agree": 3, "disagree": 0}, "on_each_pair's_order": {"agree": 3, "disagree": 0}, "mean_difference": -324.0, "mean_absolute_difference_as_percent_of_the_mean_size": 7.1, "mean_absolute_difference_in_changes_between_members_as_percent_of_their_mean_size": 6.0}, "LDA against r2SCAN": {"on_each_member's_sign": {"agree": 3, "disagree": 0}, "on_each_pair's_order": {"agree": 3, "disagree": 0}, "mean_difference": 229.0, "mean_absolute_difference_as_percent_of_the_mean_size": 5.0, "mean_absolute_difference_in_changes_between_members_as_percent_of_their_mean_size": 17.8}}}]}